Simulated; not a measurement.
{"formula": "VMnSi", "space_group": "P-62m", "property": "orbital make-up of the electronic states", "method": {"name": "r²SCAN, with Löwdin's projections of the states", "program": "our DFT code", "known_error": "In our tests on 61 crystals, our DFT code and VASP agreed within 0.05 eV on a centre and 1 point on a share nine times in ten, but another choice of orbitals often changes a share by 10 to 60% of itself, and typically moves a centre by 0.1 eV, or by 0.3 for an early metal's d and 0.7 for a metal's p."}, "notes": ["Our DFT code projects the states on free atoms' orbitals, made orthogonal by Löwdin's method, and our own script averages over energy, so counts and shares are approximate.", "A shell's centre is the mean energy of the middle 80% of its filled states, over all its element's atoms, and its marks are the means around their 10% and 90% points. Its count includes its share of the bonds, so a formally empty shell has one too.", "Energies are from the Fermi level, and states are counted down to −12 eV, or −17 for V 3d and Si 3p. A shell may have gaps between its marks, so its centre is a mean and needn't be a level. Weight in a distant band can pull a mark far out, and the centre too.", "Densities of states are of both spins, and are converged to about 5%, except beside narrow peaks and in dips. Those at the Fermi level are averaged over about 0.1 eV, so beside a steep edge they take in its tail.", "The rest of the states lies in shells that aren't named, such as most elements' outer s, or in no orbital, as between the atoms. Most metals' empty p shells aren't projected on, so their neighbours' counts and shares take in part of that weight.", "The remaining notes are on the crystal's structure and ground state.", "A non-collinear magnetic order, of which none was calculated, may be lower.", "r²SCAN can give a metal moments that are too large, or that the real one lacks, and can choose the wrong order."], "caution": "The crystal's structure or ground state is in some doubt; see the notes after the results.", "structure": {"cell": {"a": 6.352, "c": 3.283}, "sites": [["V", "3f", 0.4072, 0, 0], ["Mn", "3g", 0.7422, 0, 0.5], ["Si", "1a", 0, 0, 0], ["Si", "2d", "1/3", "2/3", 0.5]], "relaxed_in": "r²SCAN", "starting_structure": "a guess, made by putting other elements into another crystal's structure, and relaxing or resizing it with learned potentials"}, "values": {"filled_shells": {"V 3d": {"electrons_per_atom": 4.1, "centre_eV": -1.88, "lower_mark_eV": -4.7, "upper_mark_eV": -0.4}, "Mn 3d": {"electrons_per_atom": 5.9, "centre_eV": -2.39, "lower_mark_eV": -4.5, "upper_mark_eV": -0.6}, "Si 3p": {"electrons_per_atom": 3.2, "centre_eV": -3.85, "lower_mark_eV": -6.0, "upper_mark_eV": -1.7}}, "states_at_the_fermi_level_per_eV_per_atom": 0.65, "mean_states_per_eV_per_atom_in_ranges_from_the_fermi_level": {"−1.5 to 0 eV": 0.84, "−0.3 to 0 eV": 0.7, "0 to 0.3 eV": 0.54, "0 to 1.5 eV": 0.83}, "shares_at_the_fermi_level_percent": {"V 3d": 55, "Mn 3d": 35, "Si 3p": 5, "the rest": 5}, "states_at_the_fermi_level_per_eV_per_atom_of_its_element": {"V 3d": 1.06, "Mn 3d": 0.68, "Si 3p": 0.11}}, "ground_state": {"method": "r²SCAN", "program": "our DFT code", "energy_above_hull_meV_per_atom": 41, "magnetic_order": "antiferromagnetic"}, "notes_on_the_results": {"notes": ["Within 1.5 eV of the Fermi level the density of states, per eV and atom and averaged over about 0.1 eV, is highest (1.75) at the upper end of that range. Within 1.5 eV of the Fermi level it is lowest (0.46) at +0.40 eV.", "The remaining notes are on the crystal's structure and ground state.", "The crystal's relaxation began in space group Ima2 with 18 atoms in the primitive cell, and ended within 0.03 Å of the higher symmetry of space group P-62m.", "In its magnetic order, a distortion shifts atoms by up to 0.01 Å, which is averaged out in the structure that is given."]}, "run_times": {"this_property": ["Our DFT code, r²SCAN single point with density of states (36 atoms, 7×7×7 k-mesh, 12×12×12 k-mesh for the density of states, spin-polarised): 35 min on 16 vCPUs (Intel Xeon)."]}}